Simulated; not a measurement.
{"formula": "SrCuCmS3", "space_group": "Cmcm", "property": "Bader charges", "method": {"name": "r²SCAN, with Bader's analysis of the density", "program": "our DFT code", "known_error": "In our tests on over 100 crystals, our DFT code's and VASP's mean charges of an element differed by 0.01 e in the median, and by about 0.3 e at most, in perchlorates, where our DFT code's match a calculation with all the electrons."}, "notes": ["A Bader charge is not an oxidation state: in a salt it's usually smaller, and in an alloy it also counts how the atoms share the space.", "Our own script averages the atoms' charges, and gives any maximum of the density on a bond between two like atoms of a non-metal or metalloid to those atoms.", "The values leave out spin–orbit coupling.", "The remaining notes are on the crystal's structure and ground state.", "Nearly all the compounds of Cm from which the hull is built are copies of like elements' compounds, so a missing competing phase is likelier than usual.", "The gap in r²SCAN is typically 20 to 30% too narrow, by our tests.", "r²SCAN can choose the wrong magnetic order, or give one to a crystal that really has none."], "values": {"mean_charges_e": {"Sr": 1.56, "Cu": 0.39, "Cm": 1.81, "S": -1.25}, "mean_basin_volumes_Å3": {"Sr": 19.0, "Cu": 13.4, "Cm": 18.8, "S": 28.0}}, "structure": {"cell": {"a": 3.978, "b": 13.018, "c": 10.439}, "sites": [["Sr", "4c", 0, 0.2512, 0.25], ["Cu", "4c", 0, 0.5273, 0.25], ["Cm", "4a", 0, 0, 0], ["S", "4c", 0, 0.924, 0.25], ["S", "8f", 0, 0.3623, 0.575]], "relaxed_in": "r²SCAN", "starting_structure": "a guess, made by putting other elements into another crystal's structure, with its cell estimated from like compounds, by learned potentials and a fit to DFT's volumes"}, "ground_state": {"method": "r²SCAN", "program": "our DFT code", "energy_above_hull_meV_per_atom": 0, "magnetic_order": "antiferromagnetic"}, "run_times": {"this_property": ["Our DFT code, r²SCAN single point with Bader charges (24 atoms, 96 k-points, spin-polarised): 55 s on 16 vCPUs (Intel Xeon)."]}}